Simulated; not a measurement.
{"property": "local vibrational modes of a defect", "host": "SiGe, ordered as zinc blende (the real alloy is random)", "formula": "SiGe", "defect": "B on a site of Ge paired with P on a site of Ge", "symbol": "B_Ge–P_Ge", "charge": "0", "space_group_of_the_host": "F-43m", "series": ["Local modes of B on a site of Ge paired with another defect, in SiGe, ordered as zinc blende (the real alloy is random)", "Local modes of B_Ge–P_Ge in SiGe, ordered as zinc blende (the real alloy is random), by charge", "Local modes of B_Ge–P_Ge(0) across hosts"], "method": "Every value is calculated by DFT, and not measured, in the plane-wave PAW program VASP 6.6.1, and is in the meta-GGA r²SCAN unless it's under another method's name. The cell has 64 sites, on the lattice of r²SCAN in our DFT code, with a shifted 2×2×2 k-mesh, a cutoff of 500 eV and the PAW files B_GW, Ge_d, P_GW and Si. Each run began with a rough one in PBEsol. The form and spin that it starts from were the lowest at this charge in HSE06, in a search of many sites, shapes and spins in our DFT code, on an earlier build, in which this charge is stable for some Fermi levels. That leaves out states whose carrier spreads into the host's bands. Such a search misses a lower form in about 4% of cases. r²SCAN relaxed that start, and moved each light atom (B#1 and P#2) by ±0.02 Å along three axes. The other force constants began as the perfect supercell's in r²SCAN, with guessed springs for new bonds. Those that a local mode needs were then calculated, by further moves along it, until at least 95% of it lay along calculated moves. That analysis is by our own code. To compare methods, r²SCAN, the screened hybrid HSE06 and the GGAs PBEsol and RPBE were each set to relax the defect in a cell of 64 sites with one k-point, and to move it there along the highest of those modes, up to three (only the highest of a degenerate set), allowing for a small change in their shape. All keep that one lattice. Each method's own would change its values. There is no dispersion term, spin–orbit coupling, temperature or zero-point expansion of the lattice.", "lab_check": "For modes of heavier atoms, r²SCAN passed a check against 45 measured lines in semiconductors, with none in an oxide. It found no mode for one. Its harmonic values of the rest were 2.0% off on average and 9% at worst, and its changes between defects in one host were 8% off, with the right sign in 269 of the 270 that were over 3%. HSE06 was about 2% off, and PBEsol and RPBE 3 to 4% too low. Over both H and heavier atoms, 45 isotope shifts were 4.6% off. Most of the measured lines were read in abstracts, reviews and tables, and no mode in a gap of the host's bands was among them.", "known_error": "No larger cell was tried in this host. In silicon, a cell of this size with this k-mesh mostly gave wavenumbers up to 3% lower than one of 216 sites, and another structure for H beside Pt or Ag. Harder PAW files at 950 eV changed 115 defects' modes by 0.5% on average and 7% at most. Moving every atom changed three defects' by at most 0.2%. A mode near a band's edge can count as local in one cell and not in another, and one can be missed if it's weakly localised, above all in a gap, or if it lies mostly on a displaced neighbour. Under 1,000 cm⁻¹ HSE06's values, which come from its forces, are now and then rough. ", "definitions": "A local mode here lies outside the perfect crystal's phonon bands (over 1% above their top, or in a gap and 2.5% clear of them), and has at least 30% of its kinetic energy on the light atoms and their neighbours. The defect's other atoms may have modes of their own, which are given apart, and only where they were calculated and lie over 2% above the bands. The point group is that of the atoms within about 3 Å of the defect, to 0.05 Å. Modes that it makes degenerate are given as one, at their mean, since the cell's shape and its k-points can split them, and can lower the point group too. Wavenumbers are harmonic unless they're called anharmonic, and are for each element's commonest isotope. Whether a mode shows in infrared absorption or Raman scattering isn't calculated. A light atom's force constants and own wavenumbers are with every other atom held, along its three principal axes, and aren't lines of a spectrum. Its quartiles are those of the wavenumbers among which its kinetic energy along that axis is shared once all atoms move. Inside the host's bands these are rough, since they rest mostly on the perfect crystal's force constants, and are no sharp lines. A small v is a vacancy.", "notes": ["The perfect host's force constants were calculated with the PAW file Ge_d_GW in place of Ge_d."], "structure_in_r²SCAN": {"shape": "One B lies on a 4-fold site of Ge, with 4 Si at 2.10 to 2.12 Å. One P lies on a 4-fold site of Ge, with 4 Si at 2.36 to 2.43 Å. Those two atoms are 3.82 Å apart.", "point_group": "Cs", "atoms_Å": {"B#1": "0.000 0.000 0.000", "P#2": "-2.703 0.013 -2.703", "Si#3": "-1.192 -1.202 1.238", "Si#4": "1.238 -1.201 -1.192", "Si#5": "-1.209 1.224 -1.210", "Si#6": "1.224 1.231 1.224", "Si#7": "-1.388 -1.353 -4.101", "Si#8": "-4.101 -1.353 -1.388", "Si#9": "-4.093 1.367 -4.093", "Ge#10": "2.739 -0.002 -2.697", "Ge#11": "0.012 0.030 -5.515", "Si#12": "-1.365 -4.146 -1.365"}, "largest_force_left_eV/Å": 0.007}, "electrons_in_r²SCAN": {"net_spin_μB": 0, "least_gap_within_one_spin_at_the_k_point_eV": 1.26, "energies_of_other_net_spins_above_it_unrelaxed_with_64_sites_and_one_k_point_eV": {"2 μB": 1.24}}, "top_of_the_host's_phonon_bands_in_r²SCAN": "416 cm⁻¹, from the force constants of a perfect cell of 216 sites.", "local_modes": [{"r²SCAN_wavenumber_cm⁻¹": 601, "degeneracy": 1, "lies": "44% above the host's phonon bands", "shares_of_its_kinetic_energy": {"B#1": 0.81, "Si#3": 0.09, "Si#4": 0.09}, "moves_for_a_longest_of_1": {"B#1": "0.71 0.00 -0.71", "Si#3": "-0.13 -0.09 0.13", "Si#4": "-0.13 0.09 0.13", "Si#5": "-0.05 0.00 0.05", "Si#6": "-0.04 0.00 0.04"}, "changes_of_bonds_with_those_moves": {"B#1–Si#4": -1.02, "B#1–Si#3": 1.02}, "direction_of_B#1's_move": "0° from a ⟨110⟩ direction", "isotopes_in_r²SCAN": [{"change": "¹⁰B in place of ¹¹B at B#1", "wavenumber_cm⁻¹": 624, "shift_cm⁻¹": 23.8}], "by_method_with_64_sites_and_one_k_point_cm⁻¹": {"r²SCAN": 617, "HSE06": 633, "PBEsol": 621, "RPBE": 627}, "methods'_range_as_%_of_their_mean": 2.5}, {"r²SCAN_wavenumber_cm⁻¹": 594, "degeneracy": 1, "lies": "43% above the host's phonon bands", "shares_of_its_kinetic_energy": {"B#1": 0.8, "Si#5": 0.08, "Si#3": 0.05, "Si#4": 0.05}, "moves_for_a_longest_of_1": {"B#1": "0.20 -0.96 0.20", "Si#3": "0.05 0.12 -0.08", "Si#4": "-0.08 0.12 0.05", "Si#5": "-0.08 0.16 -0.08", "Si#6": "0.01 0.09 0.01"}, "changes_of_bonds_with_those_moves": {"B#1–Si#4": -0.7, "B#1–Si#3": -0.7, "B#1–Si#5": 0.98, "B#1–Si#6": 0.38}, "direction_of_B#1's_move": "17° from a ⟨100⟩ direction", "isotopes_in_r²SCAN": [{"change": "¹⁰B in place of ¹¹B at B#1", "wavenumber_cm⁻¹": 618, "shift_cm⁻¹": 23.4}], "by_method_with_64_sites_and_one_k_point_cm⁻¹": {"r²SCAN": 602, "HSE06": 618, "PBEsol": 605, "RPBE": 610}, "methods'_range_as_%_of_their_mean": 2.7}, {"r²SCAN_wavenumber_cm⁻¹": 565, "degeneracy": 1, "lies": "36% above the host's phonon bands", "shares_of_its_kinetic_energy": {"B#1": 0.81, "Si#6": 0.11, "Si#5": 0.04}, "moves_for_a_longest_of_1": {"B#1": "-0.68 -0.29 -0.68", "Si#3": "0.07 0.04 0.03", "Si#4": "0.03 0.04 0.07", "Si#5": "0.09 -0.06 0.09", "Si#6": "0.14 0.11 0.14"}, "changes_of_bonds_with_those_moves": {"B#1–Si#4": -0.2, "B#1–Si#3": -0.19, "B#1–Si#5": -0.75, "B#1–Si#6": 1.18}, "direction_of_B#1's_move": "17° from a ⟨110⟩ direction", "isotopes_in_r²SCAN": [{"change": "¹⁰B in place of ¹¹B at B#1", "wavenumber_cm⁻¹": 587, "shift_cm⁻¹": 22.4}, {"change": "³⁰Si in place of ²⁸Si at Si#6", "wavenumber_cm⁻¹": 563, "shift_cm⁻¹": -2.0}], "by_method_with_64_sites_and_one_k_point_cm⁻¹": {"r²SCAN": 559, "HSE06": 572, "PBEsol": 555, "RPBE": 566}, "methods'_range_as_%_of_their_mean": 2.9}, {"r²SCAN_wavenumber_cm⁻¹": 421, "degeneracy": 1, "lies": "1% above the host's phonon bands", "motion": "It's mostly a motion of other atoms, with under a tenth of its kinetic energy on B#1 and P#2.", "shares_of_its_kinetic_energy": {"Si#12": 0.07, "Si#7": 0.06, "Si#3": 0.05, "Si#4": 0.05, "Si#5": 0.05, "P#2": 0.05, "Si#8": 0.05, "Si#6": 0.03, "Si#9": 0.02}, "moves_for_a_longest_of_1": {"B#1": "-0.06 -0.01 -0.06", "P#2": "0.44 -0.32 0.54", "Si#3": "-0.49 -0.42 0.52", "Si#4": "0.52 -0.44 -0.48", "Si#5": "-0.39 0.61 -0.39", "Si#6": "0.30 0.49 0.29", "Si#7": "-0.62 -0.02 -0.62", "Si#8": "-0.49 0.02 -0.60", "Si#9": "-0.25 0.33 -0.34", "Ge#10": "-0.08 -0.07 0.14", "Ge#11": "0.03 -0.06 0.03", "Si#12": "-0.53 -0.66 -0.53"}, "changes_of_bonds_with_those_moves": {"B#1–Si#4": 0.82, "B#1–Si#3": 0.82, "B#1–Si#5": 0.74, "B#1–Si#6": 0.7, "P#2–Si#8": -0.27, "P#2–Si#9": 1.27, "P#2–Si#5": -0.62}}, {"r²SCAN_wavenumber_cm⁻¹": 421, "degeneracy": 1, "lies": "1% above the host's phonon bands", "shares_of_its_kinetic_energy": {"P#2": 0.23, "Si#9": 0.11, "Si#7": 0.11, "Si#8": 0.11, "Si#5": 0.04}, "moves_for_a_longest_of_1": {"B#1": "0.03 0.00 -0.04", "P#2": "-0.72 0.00 0.70", "Si#3": "0.11 -0.01 0.11", "Si#4": "-0.11 0.04 -0.05", "Si#5": "0.33 -0.01 -0.31", "Si#6": "-0.08 -0.05 0.06", "Si#7": "0.42 -0.07 -0.60", "Si#8": "0.61 0.08 -0.39", "Si#9": "0.53 -0.01 -0.51", "Ge#10": "0.02 0.00 0.05", "Ge#11": "-0.04 -0.04 0.07", "Si#12": "0.21 0.01 -0.18"}, "changes_of_bonds_with_those_moves": {"B#1–Si#4": -0.11, "P#2–Si#7": 1.45, "P#2–Si#8": -1.44}, "direction_of_P#2's_move": "1° from a ⟨110⟩ direction"}, {"r²SCAN_wavenumber_cm⁻¹": 326, "degeneracy": 1, "lies": "in the gap between the host's phonon bands, from 244 to 345 cm⁻¹", "motion": "It's mostly a motion of other atoms, with under a tenth of its kinetic energy on B#1 and P#2.", "shares_of_its_kinetic_energy": {"Si#5": 0.37, "Si#6": 0.1, "Si#9": 0.07, "Si#7": 0.05, "Si#8": 0.05, "Si#3": 0.03, "Si#4": 0.03, "P#2": 0.02}, "moves_for_a_longest_of_1": {"B#1": "-0.23 -0.01 -0.23", "P#2": "-0.11 -0.17 -0.11", "Si#3": "-0.20 0.01 -0.21", "Si#4": "-0.20 0.01 -0.19", "Si#5": "0.43 0.79 0.44", "Si#6": "-0.27 -0.36 -0.26", "Si#7": "0.20 -0.26 -0.20", "Si#8": "-0.20 -0.25 0.19", "Si#9": "-0.33 -0.02 -0.31", "Si#12": "0.00 0.07 0.01"}, "changes_of_bonds_with_those_moves": {"B#1–Si#5": -0.3, "B#1–Si#6": -0.24, "P#2–Si#7": 0.27, "P#2–Si#8": 0.27, "P#2–Si#9": 0.33, "P#2–Si#5": 1.14}, "isotopes_in_r²SCAN": [{"change": "³⁰Si in place of ²⁸Si at Si#5", "wavenumber_cm⁻¹": 322, "shift_cm⁻¹": -4.2}]}, {"r²SCAN_wavenumber_cm⁻¹": 290, "degeneracy": 1, "lies": "in the gap between the host's phonon bands, from 244 to 345 cm⁻¹", "shares_of_its_kinetic_energy": {"P#2": 0.18, "Si#5": 0.16, "Si#6": 0.15, "Si#9": 0.1, "B#1": 0.08}, "moves_for_a_longest_of_1": {"B#1": "0.76 -0.10 0.65", "P#2": "-0.56 -0.41 -0.55", "Si#3": "0.21 -0.03 0.15", "Si#4": "0.24 -0.07 0.12", "Si#5": "0.58 -0.35 0.55", "Si#6": "0.58 0.27 0.55", "Si#7": "-0.05 -0.17 -0.21", "Si#8": "-0.21 -0.19 -0.04", "Si#9": "-0.44 0.22 -0.45"}, "changes_of_bonds_with_those_moves": {"P#2–Si#9": 0.23, "P#2–Si#5": 1.39}, "isotopes_in_r²SCAN": [{"change": "¹⁰B in place of ¹¹B at B#1", "wavenumber_cm⁻¹": 292, "shift_cm⁻¹": 1.1}]}, {"r²SCAN_wavenumber_cm⁻¹": 290, "degeneracy": 1, "lies": "in the gap between the host's phonon bands, from 244 to 345 cm⁻¹", "shares_of_its_kinetic_energy": {"Si#3": 0.28, "Si#4": 0.16, "B#1": 0.13, "Ge#10": 0.06, "Si#5": 0.04, "Si#6": 0.03}, "moves_for_a_longest_of_1": {"B#1": "0.66 0.23 -0.71", "P#2": "0.02 0.02 0.04", "Si#3": "0.57 0.42 -0.60", "Si#4": "0.48 -0.20 -0.49", "Si#5": "0.14 0.15 -0.27", "Si#6": "0.22 0.11 -0.15", "Si#7": "-0.01 0.05 0.04", "Si#8": "-0.04 -0.04 0.02", "Si#9": "0.05 -0.02 -0.01", "Ge#10": "-0.18 -0.07 0.18"}, "isotopes_in_r²SCAN": [{"change": "¹⁰B in place of ¹¹B at B#1", "wavenumber_cm⁻¹": 291, "shift_cm⁻¹": 1.7}]}, {"r²SCAN_wavenumber_cm⁻¹": 289, "degeneracy": 1, "lies": "in the gap between the host's phonon bands, from 244 to 345 cm⁻¹", "shares_of_its_kinetic_energy": {"Si#4": 0.18, "Si#6": 0.15, "B#1": 0.13, "Si#5": 0.13, "Si#3": 0.06}, "moves_for_a_longest_of_1": {"B#1": "-0.09 0.97 0.22", "Si#3": "0.10 0.41 -0.10", "Si#4": "-0.34 0.55 0.33", "Si#5": "-0.20 0.57 -0.10", "Si#6": "0.25 0.54 0.33", "Si#7": "0.01 -0.04 -0.05", "Si#9": "-0.03 -0.05 -0.02", "Ge#10": "0.06 0.06 -0.06", "Si#12": "-0.03 -0.05 -0.03"}, "isotopes_in_r²SCAN": [{"change": "¹⁰B in place of ¹¹B at B#1", "wavenumber_cm⁻¹": 291, "shift_cm⁻¹": 1.7}]}, {"r²SCAN_wavenumber_cm⁻¹": 250, "degeneracy": 1, "lies": "in the gap between the host's phonon bands, from 244 to 345 cm⁻¹", "shares_of_its_kinetic_energy": {"P#2": 0.21, "Ge#11": 0.09, "Si#7": 0.07, "Si#8": 0.06}, "moves_for_a_longest_of_1": {"B#1": "-0.07 -0.01 0.07", "P#2": "-0.70 0.04 0.71", "Si#3": "-0.06 -0.01 0.04", "Si#4": "-0.03 0.00 0.05", "Si#5": "-0.10 0.01 0.11", "Si#7": "-0.37 0.29 0.37", "Si#8": "-0.35 -0.27 0.35", "Si#9": "-0.09 0.01 0.08", "Ge#11": "0.29 0.08 -0.30"}, "changes_of_bonds_with_those_moves": {"P#2–Si#7": 0.25, "P#2–Si#8": -0.23}, "direction_of_P#2's_move": "2° from a ⟨110⟩ direction"}], "light_atoms_in_r²SCAN": [{"atom": "B#1", "neighbours_Å": {"Si#4": 2.097, "Si#3": 2.097, "Si#5": 2.103, "Si#6": 2.123}, "principal_axes": [{"axis": "0.71 0.00 -0.71", "force_constant_eV/Å²": 12.4, "own_wavenumber_cm⁻¹": 553, "quartiles_cm⁻¹": [600, 600, 600]}, {"axis": "0.20 -0.96 0.20", "force_constant_eV/Å²": 12.1, "own_wavenumber_cm⁻¹": 546, "quartiles_cm⁻¹": [590, 590, 590]}, {"axis": "0.68 0.28 0.68", "force_constant_eV/Å²": 11.0, "own_wavenumber_cm⁻¹": 521, "quartiles_cm⁻¹": [560, 560, 560]}]}, {"atom": "P#2", "neighbours_Å": {"Si#7": 2.356, "Si#8": 2.356, "Si#9": 2.387, "Si#5": 2.434}, "principal_axes": [{"axis": "0.71 -0.01 -0.70", "force_constant_eV/Å²": 11.8, "own_wavenumber_cm⁻¹": 321, "quartiles_cm⁻¹": [220, 250, 410]}, {"axis": "0.31 -0.90 0.32", "force_constant_eV/Å²": 11.3, "own_wavenumber_cm⁻¹": 316, "quartiles_cm⁻¹": [230, 250, 400]}, {"axis": "0.63 0.45 0.63", "force_constant_eV/Å²": 10.1, "own_wavenumber_cm⁻¹": 298, "quartiles_cm⁻¹": [210, 290, 360]}]}], "bonds_by_method_with_64_sites_and_one_k_point_Å": {"mean from B#1 to Si#4, Si#3, Si#5 and Si#6": {"r²SCAN": 2.105, "HSE06": 2.101, "PBEsol": 2.095, "RPBE": 2.092}, "mean from P#2 to Si#7, Si#8, Si#9 and Si#5": {"r²SCAN": 2.385, "HSE06": 2.381, "PBEsol": 2.383, "RPBE": 2.379}}, "host_crystal": {"primitive_cell_Å": ["2.7734 -2.7734 0.0000", "-2.7734 0.0000 -2.7734", "2.7734 2.7734 0.0000"], "supercell_matrices": {"64 sites": [[2, 4, 2], [2, 0, 2], [2, 0, -2]]}}, "run_times": ["r²SCAN relaxation, force constants and local modes, in VASP, in the small cell, on a 2×2×2 k-mesh (64 atoms): 9,826 s on 32 vCPUs (AMD EPYC).", "r²SCAN relaxation and displacements, in VASP, in the small cell (64 atoms): 1,154 s on 16 vCPUs (AMD EPYC).", "HSE06 relaxation and displacements, in VASP, in the small cell (64 atoms): 1,292 s on 32 vCPUs (Intel Xeon).", "PBEsol relaxation and displacements, in VASP, in the small cell (64 atoms): 341 s on 16 vCPUs (AMD EPYC).", "RPBE relaxation and displacements, in VASP, in the small cell (64 atoms): 383 s on 16 vCPUs (AMD EPYC).", "r²SCAN single point at another spin, in VASP, in the small cell (64 atoms): 124 s on 16 vCPUs (Intel Xeon)."]}